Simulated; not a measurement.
{"formula": "V6InGe", "space_group": "Pm-3", "property": "plasma frequency and Fermi velocity", "method": {"name": "r²SCAN", "program": "The DFT code and BoltzTraP2 26.3.1", "known_error": "In our tests on 28 metals, its plasma frequencies missed the measured ones by 13% in the median and were mostly too high, most of all in the magnets Fe and FeSn, at 1.7 and 2.6 times the measured."}, "notes": ["BoltzTraP2 interpolated the bands from 342 irreducible k-points. The sums over the Fermi surface are at 300 K, without spin–orbit coupling, averaged over magnetic domains. The plasma frequency is Drude's, unscreened. All electrons are taken to have one mean free path λ, which isn't calculated. Correlations that make electrons heavier are left out.", "These are the figures of the magnetic order that is given, and can change much with that order.", "The remaining notes are on the crystal's structure and ground state.", "r²SCAN can give a metal moments that are too large, or that the real one lacks, and can choose the wrong order."], "caution": "The crystal's structure or ground state is in some doubt; see the notes after the results.", "structure": {"cell": {"a": 4.916}, "sites": [["V", "6f", 0.258, 0, 0.5], ["In", "1a", 0, 0, 0], ["Ge", "1b", 0.5, 0.5, 0.5]], "relaxed_in": "r²SCAN", "starting_structure": "a guess, made by putting other elements into another crystal's structure, and relaxing or resizing it with learned potentials"}, "values": {"plasma_frequency_eV": 1.92, "rms_fermi_velocity_1e5_m_per_s": 1.45, "resistivity_times_mean_free_path_1e-16_ohm_m2": 21.3}, "ground_state": {"method": "r²SCAN", "program": "dft", "energy_above_hull_meV_per_atom": 67, "magnetic_order": "antiferromagnetic"}, "notes_on_the_results": {"notes": ["On their own k-mesh, these sums have 0.99 states per eV and atom at the Fermi level.", "The remaining notes are on the crystal's structure and ground state.", "In its magnetic order, a distortion strains the crystal by up to 0.5% and shifts atoms by up to 0.05 Å, which is averaged out in the structure that is given."]}, "run_times": {"this_property": ["r²SCAN single point with band energies, 3 runs (8 atoms, 686 k-points, spin-polarised): from 15 s (bands at 112 k-points) to 47 s (bands at 320 k-points) on 16 vCPUs, summing to 93 s.", "BoltzTraP2, band interpolation and Boltzmann transport, 2 runs (8 atoms, 14 bands): 6 s (112 irreducible k-points) and 6 s (342 irreducible k-points) on 4 vCPUs (Intel Xeon).", "Together these used 26 vCPU-minutes."]}}